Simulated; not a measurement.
{"title": "Ordered monolayers of R–COOH (R = pentafluorophenyl) on bare Ta(110)", "method": "Plane-wave PAW DFT in VASP 6.6.1, at 0 K with no vibrations. rev-vdW-DF2 relaxed the structures, and r²SCAN+rVV10, optB88-vdW and BEEF-vdW are single points on those. The three vdW-DFs use VASP's recommended PAW datasets at 500 eV, and r²SCAN+rVV10 harder ones at 600 eV. The single points have real-space projectors, a dipole correction and on a metal a finer mesh of k-points than the relaxations. Smearing is Gaussian, of 0.15 eV on a metal and otherwise 0.03, and energies are extrapolated to none. At each density, rigid molecules with extended chains were packed from random starts, the learned potential PET-MAD-S with D3 relaxed and varied the best of those, and DFT relaxed the lowest few. The free molecule is the lowest of up to four conformers, with its chain extended. A second search on the potential began from the lowest arrangements of the heads and their protons that it had found with ethyl tails. A further search started with a ring lying flat on the face, and kept only layers whose every molecule is bound to it.", "known_errors": "This kind of calculation missed our marks against measured monolayers, each of which was compared at its measured density, or else at the one with the lowest energy per molecule. For 33 layers the change of work function was off by 0.5 to 0.6 eV (69 to 87%, by the functional), mostly too negative, which is about as poor as guessing one value. Only 8 of those were measured from a clean face, and there rev-vdW-DF2 was off by 0.4 eV (56%). The tilts of 22 were off by 23° (109%), mostly too large. The thicknesses of 13 were off by 18%, and the densities of 18 by 19%, both mostly too small. The energies are unchecked. A second, harder search of 55 random layers found a packing over 0.1 eV lower for 3 of them, by up to 0.3 eV (16%). It moved their changes of work function, which depend strongly on the packing, by about 0.14 eV (12%) on average, and by up to 1.6 eV. Finer k-points moved 16 layers' energies by at most 0.02 eV (0.3% on average). The layer is a perfect crystal with at most three molecules in its cell, on a flat face. So small a cell can space the heads unevenly, which overstates a layer's crowding. A real layer has disordered chains, domains and pinholes, and may rebuild the face, as thiolates do on Cu, Ag and Au by binding adatoms. The search started from the stated form of the head, with acidic protons free to move, so another form may be lower. No barrier to forming the layer, or to its falling apart, was calculated. The energies leave out the entropy that a gas loses on binding, and any solvent, so they don't by themselves say which density forms. ", "face": {"name": "bare Ta(110)", "made": "The slab was cut from the bulk crystal, with 4 atomic layers. The lowest 2 are held at the bulk's places. It keeps the lattice constants of r²SCAN+rVV10, and was relaxed again in each layer's own cell."}, "molecule": {"formula": "C₇HF₅O₂", "smiles": "OC(=O)c1c(F)c(F)c(F)c(F)c1F", "R": "pentafluorophenyl"}, "equation": "R–COOH → RCOO* + ½ H₂", "notation": "* marks what is on the face, and a negative energy is downhill from the clean face and the gas. A tilt is from the face's normal, and the thickness runs from the clean face's highest atom to each molecule's highest, both other than H, and is averaged over the cell's molecules. The change of work function is that of the vacuum level over the face, against that under the slab.", "layers": [{"molecules_per_nm²": 4.35, "area_per_molecule_Å²": 23.0, "molecules_in_the_cell": 2, "k_points": "6×7", "energy_of_the_equation_per_molecule_eV": {"rev-vdW-DF2": -3.69, "r²SCAN+rVV10": -4.22, "optB88-vdW": -3.94, "BEEF-vdW": -3.01}, "energy_per_area_in_rev-vdW-DF2_eV_per_nm²": -16.0, "change_of_work_function_eV": {"rev-vdW-DF2": 0.43, "r²SCAN+rVV10": 0.28, "optB88-vdW": 0.52, "BEEF-vdW": 0.57}, "work_function_of_the_clean_slab_eV": {"rev-vdW-DF2": 4.99, "r²SCAN+rVV10": 5.01, "optB88-vdW": 4.99, "BEEF-vdW": 5.01}, "tilt_of_each_tail_degrees": [15, 18], "thickness_Å": 7.3, "each_molecule's_bonds_to_the_face_Å": ["O–Ta 2.07, O–Ta 2.11, O–Ta 2.18, O–Ta 2.22, C–Ta 2.40, O–Ta 2.42, C–Ta 2.53, C–Ta 2.71", "O–Ta 2.11, O–Ta 2.13, O–Ta 2.13, O–Ta 2.15, C–Ta 2.29, C–Ta 2.66"], "packings_relaxed_with_the_potential": 238, "DFT's_other_packings_above_it_eV_per_molecule": [0.0, 0.26, 0.27], "notes_on_the_results": {"doubts": ["A carboxylate has bent over, and binds through its carbon too, with two single C–O bonds. Its dipole is unlike the upright form's."]}}, {"molecules_per_nm²": 3.72, "area_per_molecule_Å²": 26.8, "molecules_in_the_cell": 2, "k_points": "4×8", "energy_of_the_equation_per_molecule_eV": {"rev-vdW-DF2": -3.79, "r²SCAN+rVV10": -4.25, "optB88-vdW": -4.01, "BEEF-vdW": -3.28}, "energy_per_area_in_rev-vdW-DF2_eV_per_nm²": -14.1, "change_of_work_function_eV": {"rev-vdW-DF2": 0.09, "r²SCAN+rVV10": -0.09, "optB88-vdW": 0.17, "BEEF-vdW": 0.22}, "work_function_of_the_clean_slab_eV": {"rev-vdW-DF2": 4.99, "r²SCAN+rVV10": 5.01, "optB88-vdW": 4.99, "BEEF-vdW": 5.01}, "tilt_of_each_tail_degrees": [17, 12], "thickness_Å": 7.4, "each_molecule's_bonds_to_the_face_Å": ["O–Ta 2.09, O–Ta 2.19, O–Ta 2.22, O–Ta 2.25, O–Ta 2.25, C–Ta 2.33, C–Ta 2.47, C–Ta 2.75", "O–Ta 2.09, O–Ta 2.10, O–Ta 2.14, O–Ta 2.17, C–Ta 2.39, C–Ta 2.56, C–Ta 2.94"], "packings_relaxed_with_the_potential": 238, "DFT's_other_packings_above_it_eV_per_molecule": [0.03, 0.03, 0.12, 0.16], "notes_on_the_results": {"doubts": ["A carboxylate has bent over, and binds through its carbon too, with two single C–O bonds. Its dipole is unlike the upright form's."]}}, {"molecules_per_nm²": 3.26, "area_per_molecule_Å²": 30.7, "molecules_in_the_cell": 2, "k_points": "4×7", "energy_of_the_equation_per_molecule_eV": {"rev-vdW-DF2": -4.06, "r²SCAN+rVV10": -4.53, "optB88-vdW": -4.29, "BEEF-vdW": -3.57}, "energy_per_area_in_rev-vdW-DF2_eV_per_nm²": -13.2, "change_of_work_function_eV": {"rev-vdW-DF2": 0.01, "r²SCAN+rVV10": -0.16, "optB88-vdW": 0.09, "BEEF-vdW": 0.13}, "work_function_of_the_clean_slab_eV": {"rev-vdW-DF2": 4.97, "r²SCAN+rVV10": 4.99, "optB88-vdW": 4.98, "BEEF-vdW": 5.0}, "tilt_of_each_tail_degrees": [30, 29], "thickness_Å": 6.9, "each_molecule's_bonds_to_the_face_Å": ["O–Ta 2.09, O–Ta 2.14, O–Ta 2.16, O–Ta 2.18, C–Ta 2.33, C–Ta 2.52, C–Ta 2.99", "O–Ta 2.09, O–Ta 2.14, O–Ta 2.16, O–Ta 2.18, C–Ta 2.33, C–Ta 2.51, C–Ta 2.99"], "packings_relaxed_with_the_potential": 240, "DFT's_other_packings_above_it_eV_per_molecule": [0.06, 0.11], "notes_on_the_results": {"doubts": ["A carboxylate has bent over, and binds through its carbon too, with two single C–O bonds. Its dipole is unlike the upright form's."]}}], "between_the_densities": {"molecules_per_nm²_with_the_lowest_energy_per_molecule": {"rev-vdW-DF2": 3.26, "r²SCAN+rVV10": 3.26, "optB88-vdW": 3.26, "BEEF-vdW": 3.26}, "one_density_is_within_0.05_eV_of_the_lowest_in_every_method": true, "energy_of_each_added_molecule_eV": {"from 3.26 to 3.72 per nm²": {"rev-vdW-DF2": -1.9, "r²SCAN+rVV10": -2.3, "optB88-vdW": -2.1, "BEEF-vdW": -1.2}, "from 3.72 to 4.35 per nm²": {"rev-vdW-DF2": -3.1, "r²SCAN+rVV10": -4.0, "optB88-vdW": -3.5, "BEEF-vdW": -1.4}}, "note": "An added molecule's energy is a small difference between two layers, which magnifies their errors several times."}, "structure_of_one_layer": {"molecules_per_nm²": 3.72, "cell_Å": [[-9.508, 2.689, 0.0], [-0.951, -5.379, 0.0], [0.0, 0.0, 36.0]], "atoms_Å": ["Ta -6.66 -1.34 1.00 held", "Ta -5.70 0.00 3.33 held", "Ta -4.75 1.33 5.69", "Ta -4.70 -2.62 7.95", "Ta -7.61 1.34 1.00 held", "Ta -7.61 -2.69 3.33 held", "Ta -6.66 -1.33 5.61", "Ta -5.85 -0.07 7.95", "Ta -3.80 -1.34 1.00 held", "Ta -2.85 0.00 3.33 held", "Ta -2.86 -4.04 5.68", "Ta -1.97 -2.77 7.99", "Ta -4.75 1.34 1.00 held", "Ta -4.75 -2.69 3.33 held", "Ta -3.79 -1.36 5.61", "Ta -2.93 -0.06 7.94", "Ta -0.95 -1.34 1.00 held", "Ta 0.00 0.00 3.33 held", "Ta -9.53 -1.36 5.60", "Ta -8.67 -0.09 7.87", "Ta -2.85 -4.03 1.00 held", "Ta -1.90 -2.69 3.33 held", "Ta -0.94 -1.34 5.69", "Ta 0.14 0.02 8.03", "Ta -9.51 -1.34 1.00 held", "Ta -8.56 0.00 3.33 held", "Ta -7.61 1.35 5.67", "Ta -7.53 -2.63 7.97", "O -3.63 1.38 9.52", "C -2.33 1.89 9.78", "O -1.43 0.84 9.31", "C -2.12 2.26 11.21", "C -2.56 3.50 11.71", "F -3.15 4.40 10.88", "C -2.40 3.88 13.03", "F -2.81 5.10 13.45", "C -1.77 3.02 13.93", "F -1.60 3.38 15.21", "C -1.35 1.77 13.48", "F -0.80 0.89 14.35", "C -1.54 1.41 12.15", "F -1.18 0.14 11.81", "O -8.93 1.19 9.52", "C -7.76 1.89 9.85", "O -6.58 1.20 9.45", "C -7.66 2.17 11.32", "C -6.76 3.12 11.81", "F -6.05 3.89 10.95", "C -6.52 3.31 13.17", "F -5.63 4.24 13.58", "C -7.21 2.55 14.11", "F -7.00 2.73 15.42", "C -8.12 1.59 13.66", "F -8.80 0.83 14.55", "C -8.33 1.41 12.29", "F -9.19 0.42 11.96"]}, "run_times": ["rev-vdW-DF2 relaxation of a molecule in VASP, with the learned potential PET-MAD-S choosing the steps, 2 runs (15 atoms): 304 to 451 s each on 32 vCPUs (AMD EPYC).", "single points of a molecule in VASP, in rev-vdW-DF2, optB88-vdW, BEEF-vdW (15 atoms): 378 s on 32 vCPUs (AMD EPYC).", "single points of a molecule in VASP, in r²SCAN+rVV10 (15 atoms): 400 s on 32 vCPUs (AMD EPYC).", "rev-vdW-DF2 relaxation of a molecule in VASP, with the learned potential PET-MAD-S choosing the steps (2 atoms): 160 s on 8 vCPUs (AMD EPYC).", "single points of a molecule in VASP, in rev-vdW-DF2, optB88-vdW, BEEF-vdW (2 atoms): 206 s on 8 vCPUs (AMD EPYC).", "single points of a molecule in VASP, in r²SCAN+rVV10 (2 atoms): 183 s on 8 vCPUs (AMD EPYC).", "search over packings with the learned potential PET-MAD-S and D3, 21 runs (44 to 60 atoms): 213 to 356 s each on 32 vCPUs (AMD EPYC, Intel Xeon).", "rev-vdW-DF2 relaxation in VASP, with the learned potential PET-MAD-S choosing the steps, 12 runs (52 to 60 atoms): 1,122 to 4,102 s each on 32 vCPUs (AMD EPYC, Intel Xeon).", "rev-vdW-DF2 relaxation in VASP, with the learned potential PET-MAD-S choosing the steps, 8 runs (24 to 32 atoms): 773 to 2,222 s each on 16 vCPUs (AMD EPYC, Intel Xeon).", "single points in VASP, in rev-vdW-DF2, optB88-vdW, BEEF-vdW, 5 runs (52 to 60 atoms): 2,222 to 4,286 s each on 32 vCPUs (AMD EPYC, Intel Xeon).", "single points in VASP, in r²SCAN+rVV10, 6 runs (24 to 60 atoms): 2,285 to 7,162 s each on 32 vCPUs (AMD EPYC, Intel Xeon).", "single points in VASP, in rev-vdW-DF2, with spin, 3 runs (52 to 60 atoms): 811 to 957 s each on 32 vCPUs (AMD EPYC, Intel Xeon).", "single points in VASP, in rev-vdW-DF2, optB88-vdW, BEEF-vdW, 5 runs (24 to 32 atoms): 2,787 to 4,645 s each on 16 vCPUs (AMD EPYC, Intel Xeon)."]}